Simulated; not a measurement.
{"series": "Adsorption of C2H4 on the bare nonpolar faces of hexagonal semiconductors", "what_changes": "the compound", "about": "These values are gathered from the members' own records, and the series may have further members that aren't given here. A pair of members is compared in the methods that have both. The methods disagree on it if two put it in opposite orders, each by more than any stated margin, and it's otherwise too close to tell if one is within that margin. Signs are counted likewise. A percentage is null where the mean size is within the margin. Agreement between methods doesn't show that they're right.", "quantities": [{"quantity": "adsorption energy, in eV", "methods_and_checks": ["Plane-wave PAW DFT, with one adsorbate in a periodic slab's cell. A learned potential proposed the poses, r²SCAN+rVV10 relaxed the best, and the other functionals took its lowest structure, which they relaxed again on metals and left as it was elsewhere, so another form may be lower in them. Each value is for the lowest structure found in which the adsorbate stays whole, counted from the clean slab and the free adsorbate, and is negative for binding. A member that reacted in every start, or in effect in its lowest structure, is missing. Reactions weren't searched for and no barrier was calculated, so a member with no remark on a lower product may be only metastable too. Members can also differ in their cell, as each one's coverage shows, and unlike surfaces in their slab's thickness and in how fully they're ended."], "members": [{"member": "bare AlN(10-10)", "note": "1.1 per nm²; C bonded to the surface's Al at 1.97 Å; its class is unchecked against measurements", "r²SCAN+rVV10": -1.7, "rev-vdW-DF2": -1.57, "RPBE-D3": -1.5, "HSE06-D3": -1.9, "ωB97M-V": -1.7}, {"member": "bare GaN(10-10)", "note": "1.0 per nm²; C bonded to the surface's Ga at 1.98 Å; its class is unchecked against measurements", "r²SCAN+rVV10": -1.76, "rev-vdW-DF2": -1.61, "RPBE-D3": -1.5, "HSE06-D3": -1.91, "ωB97M-V": -1.78}, {"member": "bare wurtzite ZnO(10-10)", "note": "0.7 per nm²; C bonded to the surface's Zn at 2.36 Å", "r²SCAN+rVV10": -0.86, "rev-vdW-DF2": -0.7, "RPBE-D3": -0.79, "HSE06-D3": -0.76, "ωB97M-V": -0.81}], "agreement": {"margin": 0.05, "all methods": {"on_each_member's_sign": {"agree": 3, "disagree": 0}, "on_each_pair's_order": {"agree": 2, "disagree": 0, "too_close_to_tell": 1}}, "rev-vdW-DF2 against r²SCAN+rVV10": {"on_each_member's_sign": {"agree": 3, "disagree": 0}, "on_each_pair's_order": {"agree": 2, "disagree": 0, "too_close_to_tell": 1}, "mean_difference": 0.147, "mean_absolute_difference_as_percent_of_the_mean_size": 10.2, "mean_absolute_difference_in_changes_between_members_as_percent_of_their_mean_size": 3.3}, "RPBE-D3 against r²SCAN+rVV10": {"on_each_member's_sign": {"agree": 3, "disagree": 0}, "on_each_pair's_order": {"agree": 2, "disagree": 0, "too_close_to_tell": 1}, "mean_difference": 0.177, "mean_absolute_difference_as_percent_of_the_mean_size": 12.3, "mean_absolute_difference_in_changes_between_members_as_percent_of_their_mean_size": 21.1}, "HSE06-D3 against r²SCAN+rVV10": {"on_each_member's_sign": {"agree": 3, "disagree": 0}, "on_each_pair's_order": {"agree": 2, "disagree": 0, "too_close_to_tell": 1}, "mean_difference": -0.0833, "mean_absolute_difference_as_percent_of_the_mean_size": 10.4, "mean_absolute_difference_in_changes_between_members_as_percent_of_their_mean_size": 33.3}, "ωB97M-V against r²SCAN+rVV10": {"on_each_member's_sign": {"agree": 3, "disagree": 0}, "on_each_pair's_order": {"agree": 3, "disagree": 0}, "mean_difference": 0.01, "mean_absolute_difference_as_percent_of_the_mean_size": 1.6, "mean_absolute_difference_in_changes_between_members_as_percent_of_their_mean_size": 7.8}}}]}